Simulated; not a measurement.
{"formula": "Sr10(AsO4)6S", "space_group": "P-3", "property": "band gap", "method": {"name": "HSE06, without phonons or spin–orbit coupling, but for the values that name the coupling", "program": "dft", "known_error": "In our tests on crystals other than halides to which it gave 4 to 6 eV, HSE06 missed 14 measured band gaps by 0.4 eV on average, nearly always too narrow, and 28 edges of absorption by as much, either way."}, "values": {"band_gap_eV": 4.18, "gap_type": "direct", "valence_top_at": "Γ", "conduction_bottom_at": "Γ", "least_direct_gap_eV": 4.18, "band_gap_with_spin_orbit_eV": 4.17}, "structure": {"cell": {"a": 10.109, "c": 7.326}, "sites": [["Sr", "2d", "1/3", "2/3", 0.0154], ["Sr", "2d", "1/3", "2/3", 0.5207], ["Sr", "6g", 0.0123, 0.2559, 0.7566], ["As", "6g", 0.0279, 0.3985, 0.2539], ["O", "6g", 0.0694, 0.3029, 0.4121], ["O", "6g", 0.1065, 0.3866, 0.0557], ["O", "6g", 0.1165, 0.5885, 0.3], ["O", "6g", 0.1637, 0.6799, 0.7584], ["S", "1a", 0, 0, 0]], "relaxed_in": "r²SCAN", "starting_structure": "a guess, made by putting other elements into another crystal's structure, and relaxing or resizing it with learned potentials"}, "ground_state": {"method": "r²SCAN", "program": "dft", "energy_above_hull_meV_per_atom": 0, "band_gap_eV": 3.37, "magnetic_order": "none"}, "notes_on_the_results": {"notes": ["The valence bands are as high at A, to within 0.01 eV.", "The gap with spin–orbit coupling is HSE06's, less the 0.01 eV that the coupling takes from the gap in r²SCAN on this structure."]}, "run_times": {"this_property": ["HSE06 single point with band energies (41 atoms, 9 k-points, bands at 3 k-points): 34 s on 16 vCPUs (AMD EPYC).", "r²SCAN+SOC single point with band energies (41 atoms, 18 k-points, with a search for the band edges over many further k-points): 27 s on 16 vCPUs (AMD EPYC).", "Together these used 16 vCPU-minutes.", "Of these, the runs added for a study of the band edges with spin–orbit coupling (methods run: r²SCAN+SOC) used 7.2 vCPU-minutes.", "A calculation may also rest on runs that weren't added for it."]}}